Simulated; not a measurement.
{"formula": "Ba2PtP2", "space_group": "C2/m", "property": "Bader charges", "method": {"name": "r²SCAN+rVV10, with Bader's analysis of the density", "program": "our DFT code", "known_error": "In our tests on over 100 crystals, our DFT code's and VASP's mean charges of an element differed by 0.01 e in the median, and by about 0.3 e at most, in perchlorates, where our DFT code's match a calculation with all the electrons."}, "notes": ["Sites are numbered by element in the order of the structure's list, and are given only where an element's atoms differ by 0.05 e or more.", "A Bader charge is not an oxidation state: in a salt it's usually smaller, and in an alloy it also counts how the atoms share the space.", "Our own script averages the atoms' charges, and gives any maximum of the density on a bond between two like atoms of a non-metal or metalloid to those atoms.", "Electrons between the atoms, as in an electride, count as an atom's unless the density has a maximum there.", "The values leave out spin–orbit coupling."], "structure": {"cell": {"a": 11.889, "b": 4.148, "c": 11.209, "beta": 107.36}, "sites": [["Ba", "4i", 0.0868, 0, 0.403], ["Ba", "4i", 0.2971, 0, 0.859], ["Pt", "4i", 0.4327, 0, 0.1726], ["P", "4i", 0.0319, 0, 0.9131], ["P", "4i", 0.3535, 0, 0.3471]], "relaxed_in": "r²SCAN+rVV10", "starting_structure": "a guess, made by putting other elements into a known structure and scaling its cell"}, "values": {"mean_charges_e": {"Ba": 1.29, "Pt": -0.78, "P": -0.9}, "charges_of_unlike_sites_e": {"P1": -0.48, "P2": -1.32}, "mean_basin_volumes_Å3": {"Ba": 26.7, "Pt": 25.2, "P": 26.7}}, "ground_state": {"method": "r²SCAN+rVV10", "program": "our DFT code", "energy_above_hull_meV_per_atom": 77, "magnetic_order": "none"}, "run_times": {"this_property": ["Our DFT code, r²SCAN+rVV10 single point with Bader charges (10 atoms, 400 k-points): 18 s on 16 vCPUs (AMD EPYC)."]}}